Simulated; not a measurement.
{"reaction": "RhCl(PF3)2 + SiF2 → Rh(SiClF2)(PF3)2", "what": "Insertion in the gas: SiF2 inserts into the Rh–Cl bond.", "about": "One reaction of two uncharged molecules in the gas. The first is a precursor for atomic layer or chemical vapour deposition, a fragment of one or the product of its earlier exchanges, and the other a co-reactant, etchant, by-product or radical that it may meet. Such reactions run where doses overlap, and are only analogues of those on a surface. The reaction was listed by rule, so the same pair may react faster in another way, and its molecules may never have been made. Each is taken as a monomer, though some, such as BH3 and many of Al's, dimerise. Formulas show which atoms are joined, and no multiple bonds.", "method": {"program": "PySCF 2.15.1, in Gaussian basis sets with density fitting. Elements beyond Kr have scalar-relativistic core potentials, and lighter ones no relativity.", "search": "The learned potential OrbMol-v2 searched each molecule's shapes, conformers and spins. It sought the path from random guesses with the bonds half made, and by drawing the free molecules together, and followed each saddle down on both sides. Isomers of one complex are taken to interconvert freely.", "structures": "The lowest few forms of each molecule and the lowest path's saddles were relaxed in ωB97X-D3(BJ), in def2-TZVP with def2-SVP on C and H. So were that path's intermediates, and the reactants' complex and the deepest one where the potential binds them by over 34 kJ/mol, in one whole spin. That functional also gave the harmonic vibrations (by finite differences), the dipoles, the Mayer bond orders and the Hirshfeld charges, whose free atoms are spherical, spin-restricted Hartree–Fock ones.", "energies": "Single points on those structures in def2-TZVPD, with no counterpoise correction. ωB97M-V is the main method, and each molecule has the spin that is lowest in it. Open shells are unrestricted, and so is a singlet saddle, pair's complex or molecule with a partly filled d shell, where ωB97X-D3(BJ) finds that lower. Those states were tested for stability only in that functional, from which the others start. The d⁰ molecules of Cr, Ru and Os were tested too, unless a doubt says otherwise, but are taken as open shells only where all four functionals prefer that by 8 kJ/mol or more, since exact exchange favours it. Other singlet molecules are restricted and untested. r²SCAN has no exact exchange, and usually puts barriers too low. Spin–orbit coupling is left out, but for the levels of free O, OH and halogen atoms, which are from separate first-order PBE0 runs in our DFT code.", "thermal_terms": "Ideal gases at 1 bar, of rigid rotors with unscaled harmonic vibrations, each in one conformer. The entropy of modes under about 100 cm⁻¹ is damped by Grimme's formula. All the methods share these terms.", "rates": "Transition-state theory from the free reactants over each saddle, with Eckart's tunnelling. That is in series with their meeting, as hard spheres 5 Å across, and with the products' parting, by detailed balance with such a meeting (or for a single product, with its falling apart at kT/h). They're forward rates, in the limit of high pressure, with any complex in a steady state. An error of 10 kJ/mol changes one eightfold at 300 °C. The shared entropies' error can be tenfold too, and isn't in the spread."}, "known_errors": ["Against measurements on small molecules, ωB97M-V missed three of our five marks. Its reaction enthalpies are off by 7 kJ/mol on average (8%) in 27 cases with no transition metal, which passed, and by 20 (24%) in 14 with one, which missed. Its 16 rates of abstraction are off threefold on average, which passed. Its 12 other rates are off twentyfold, and their changes between like cases by 106%, which missed. The worst are its only two of transition metals: Ti(NMe2)4 with NH3 is ten million times too slow, for no known reason, and Fe(CO)4 with H2, which changes spin, 20,000 times too fast. Its 20 activation energies are off by 7 kJ/mol (42%), which missed. In that order CCSD(T), which lacks that Ti case, is off by 6%, 16%, elevenfold, eightfold and 21%. Four more cases have no calculated rate. Nearly all the rates are of silanes and germanes, and none is of Mo, W, Ru, Rh or Ir, nor of an exchange between centres, a silylation, an addition to an oxo or a transfer of O.", "In 47 random cases with a rate, most of them small, a separate search from other random starts gave one over ten times higher in 1 (2%), by 300,000 times, and over ten times lower in 2.", "DFT refines only the potential's lowest saddle for a stage, unless that fails. "], "molecules": {"RhCl(PF3)2": {"spin": "singlet", "reacting_bonds": ["Rh–Cl 2.26 Å, order 0.86"], "charges_e": ["Rh +0.13"], "dipole_D": 2.99, "symmetry_number": 1}, "SiF2": {"spin": "singlet", "dipole_D": 1.09, "symmetry_number": 2}, "Rh(SiClF2)(PF3)2": {"spin": "singlet", "reacting_bonds": ["Rh–Si 2.24 Å, order 0.96", "Si–Cl 2.16 Å, order 0.87"], "charges_e": ["Rh -0.03", "Si +0.36"], "dipole_D": 1.23, "symmetry_number": 1}}, "the_parted_bond_in_the_product": "Rh–Cl 2.49 Å, order 0.40", "reaction_enthalpy_at_298_K_kJ_mol": {"ωB97M-V": -209.6, "PW6B95-D3(BJ)": -216.8, "PBE0-D3(BJ)": -226.3, "r²SCAN-D4": -228.2, "range": "18.6 kJ/mol, 8% of their mean size", "signs": "agree"}, "of_which_zero_point_kJ_mol": 6.2, "reaction_entropy_at_298_K_J_mol_K": -175.6, "ωB97M-V_reaction_free_energy_at_1_bar_kJ_mol": {"100 °C": -143.5, "200 °C": -125.2, "300 °C": -107.1, "400 °C": -89.1}, "paths": [{"whole_spin": "singlet", "tries": 64, "path": "The lowest found. A lower one may exist.", "stages": [{"no_barrier": "On the potential the free reactants can fall together into the product with no barrier. ωB97X-D3(BJ) single points at 26 places on that approach, from +4 to -248 kJ/mol over those molecules in their lowest spins, show none over 4 kJ/mol, though one between two of them wouldn't show, and that functional and basis tend to bind more than ωB97M-V does."}], "lowest_complexes_found": [{"what": "the reactants' complex", "enthalpy_over_the_free_reactants_at_298_K_kJ_mol": {"ωB97M-V": -151.3, "PW6B95-D3(BJ)": -153.1, "PBE0-D3(BJ)": -162.6, "r²SCAN-D4": -170.4, "range": "19.1 kJ/mol, 12% of their mean size", "signs": "agree"}, "entropy_at_298_K_J_mol_K": -172.5, "parting": ["Rh–Cl 2.33 Å, order 0.74"], "forming": ["Rh–Si 2.16 Å, order 1.38", "Si–Cl 4.49 Å, order 0.09"], "charge_on_the_first_reactants_atoms_e": -0.04}]}], "rates": {"no_saddle": "The methods enter only by the reaction's free energy, so their agreement says nothing of the rate's error.", "°C": [100, 200, 300, 400], "log10_rate_constant_cm3_per_molecule_and_s": {"hard spheres": [-9.5, -9.5, -9.4, -9.4]}, "ωB97M-V_log10_chance_per_collision": [0.0, 0.0, 0.0, 0.0], "ωB97M-V_limited_at_300_°C_by": "the reactants' meeting, so this is only a ceiling, and the need to line up can make the real rate far lower"}, "doubts": ["A single product has to lose its energy in collisions, so at a reactor's low pressure the rate can be far lower, or the product may fall apart in another way."], "notes_on_the_results": {"doubts": ["In the product the parted bond is only 0.23 Å longer than it was, so some of it remains, as a bridge or as in a σ complex."]}, "run_times": ["search over shapes, conformers and spins, with the learned potential OrbMol-v2, 3 runs (3 to 13 atoms): 10 to 44 s each on 4 vCPUs (AMD EPYC, Intel Xeon).", "ωB97X-D3(BJ) relaxations and vibrations, and single points in four functionals, in PySCF (10 atoms): 1,721 s on 16 vCPUs (AMD EPYC).", "ωB97X-D3(BJ) relaxations and vibrations, and single points in four functionals, in PySCF (3 atoms): 40 s on 4 vCPUs (AMD EPYC).", "ωB97X-D3(BJ) relaxations and vibrations, and single points in four functionals, in PySCF (13 atoms): 3,393 s on 32 vCPUs (AMD EPYC).", "search for a reaction's path, with the learned potential OrbMol-v2 (13 atoms): 244 s on 16 vCPUs (AMD EPYC).", "ωB97X-D3(BJ) single points along a path, in PySCF (13 atoms): 2,684 s on 32 vCPUs (AMD EPYC).", "ωB97X-D3(BJ) relaxation of a complex, its vibrations, and single points in four functionals, in PySCF (13 atoms): 2,486 s on 32 vCPUs (AMD EPYC)."]}